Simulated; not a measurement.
{"title": "Ordered monolayers of R–C≡CH (R = 1H,1H,2H,2H-perfluorodecyl) on bare Ir(111)", "method": "Plane-wave PAW DFT in VASP 6.6.1, at 0 K with no vibrations. rev-vdW-DF2 relaxed the structures, and r²SCAN+rVV10, optB88-vdW and BEEF-vdW are single points on those. The three vdW-DFs use VASP's recommended PAW datasets at 500 eV, and r²SCAN+rVV10 harder ones at 600 eV. The single points have real-space projectors, a dipole correction and on a metal a finer mesh of k-points than the relaxations. Smearing is Gaussian, of 0.15 eV on a metal and otherwise 0.03, and energies are extrapolated to none. At each density, rigid molecules with extended chains were packed from random starts, the learned potential PET-MAD-S with D3 relaxed and varied the best of those, and DFT relaxed the lowest few. The free molecule is the lowest of up to four conformers, with its chain extended.", "known_errors": "This kind of calculation missed our marks against measured monolayers, each of which was compared at its measured density, or else at the one with the lowest energy per molecule. For 33 layers the change of work function was off by 0.5 to 0.6 eV (69 to 87%, by the functional), mostly too negative, which is about as poor as guessing one value. Only 8 of those were measured from a clean face, and there rev-vdW-DF2 was off by 0.4 eV (56%). The tilts of 22 were off by 23° (109%), mostly too large. The thicknesses of 13 were off by 18%, and the densities of 18 by 19%, both mostly too small. The energies are unchecked. A second, harder search of 55 random layers found a packing over 0.1 eV lower for 3 of them, by up to 0.3 eV (16%). It moved their changes of work function, which depend strongly on the packing, by about 0.14 eV (12%) on average, and by up to 1.6 eV. Finer k-points moved 16 layers' energies by at most 0.02 eV (0.3% on average). The layer is a perfect crystal with at most three molecules in its cell, on a flat face. So small a cell can space the heads unevenly, which overstates a layer's crowding. A real layer has disordered chains, domains and pinholes, and may rebuild the face, as thiolates do on Cu, Ag and Au by binding adatoms. The search started from the stated form of the head, with acidic protons free to move, so another form may be lower. No barrier to forming the layer, or to its falling apart, was calculated. The energies leave out the entropy that a gas loses on binding, and any solvent, so they don't by themselves say which density forms. ", "face": {"name": "bare Ir(111)", "made": "The slab was cut from the bulk crystal, with 4 atomic layers. The lowest 2 are held at the bulk's places. It keeps the lattice constants of r²SCAN+rVV10, and was relaxed again in each layer's own cell."}, "molecule": {"formula": "C₁₂H₅F₁₇", "smiles": "C#CCCC(F)(F)C(F)(F)C(F)(F)C(F)(F)C(F)(F)C(F)(F)C(F)(F)C(F)(F)F", "R": "1H,1H,2H,2H-perfluorodecyl"}, "equation": "R–C≡CH → RCC* + ½ H₂", "notation": "* marks what is on the face, and a negative energy is downhill from the clean face and the gas. A tilt is from the face's normal, and the thickness runs from the clean face's highest atom to each molecule's highest, both other than H, and is averaged over the cell's molecules. The change of work function is that of the vacuum level over the face, against that under the slab.", "layers": [{"molecules_per_nm²": 3.14, "area_per_molecule_Å²": 31.8, "molecules_in_the_cell": 2, "k_points": "4×8", "energy_of_the_equation_per_molecule_eV": {"rev-vdW-DF2": -2.45, "r²SCAN+rVV10": -2.9, "optB88-vdW": -2.72, "BEEF-vdW": -2.14}, "energy_per_area_in_rev-vdW-DF2_eV_per_nm²": -7.7, "change_of_work_function_eV": {"rev-vdW-DF2": -0.47, "r²SCAN+rVV10": -0.47, "optB88-vdW": -0.43, "BEEF-vdW": -0.34}, "work_function_of_the_clean_slab_eV": {"rev-vdW-DF2": 5.79, "r²SCAN+rVV10": 5.65, "optB88-vdW": 5.78, "BEEF-vdW": 5.72}, "tilt_of_each_tail_degrees": [38, 40], "thickness_Å": 12.9, "gauche_bonds_within_the_cell's_tails": 0, "each_molecule's_bonds_to_the_face_Å": ["C–Ir 1.92, C–Ir 2.13, C–Ir 2.19, C–Ir 2.27, C–Ir 2.28", "C–Ir 1.92, C–Ir 2.16, C–Ir 2.22, C–Ir 2.22, C–Ir 2.24"], "packings_relaxed_with_the_potential": 80, "DFT's_other_packings_above_it_eV_per_molecule": [0.0, 0.17]}, {"molecules_per_nm²": 2.62, "area_per_molecule_Å²": 38.2, "molecules_in_the_cell": 1, "k_points": "6×8", "energy_of_the_equation_per_molecule_eV": {"rev-vdW-DF2": -2.47, "r²SCAN+rVV10": -2.91, "optB88-vdW": -2.72, "BEEF-vdW": -2.16}, "energy_per_area_in_rev-vdW-DF2_eV_per_nm²": -6.5, "change_of_work_function_eV": {"rev-vdW-DF2": -0.61, "r²SCAN+rVV10": -0.61, "optB88-vdW": -0.58, "BEEF-vdW": -0.5}, "work_function_of_the_clean_slab_eV": {"rev-vdW-DF2": 5.79, "r²SCAN+rVV10": 5.65, "optB88-vdW": 5.78, "BEEF-vdW": 5.72}, "tilt_of_each_tail_degrees": [50], "thickness_Å": 11.4, "gauche_bonds_within_the_cell's_tails": 0, "each_molecule's_bonds_to_the_face_Å": ["C–Ir 1.91, C–Ir 2.19, C–Ir 2.20, C–Ir 2.21, C–Ir 2.22"], "packings_relaxed_with_the_potential": 58, "DFT's_other_packings_above_it_eV_per_molecule": [0.09, 0.09]}, {"molecules_per_nm²": 2.24, "area_per_molecule_Å²": 44.6, "molecules_in_the_cell": 1, "k_points": "7×7", "energy_of_the_equation_per_molecule_eV": {"rev-vdW-DF2": -2.37, "r²SCAN+rVV10": -2.83, "optB88-vdW": -2.62, "BEEF-vdW": -2.03}, "energy_per_area_in_rev-vdW-DF2_eV_per_nm²": -5.3, "change_of_work_function_eV": {"rev-vdW-DF2": -0.5, "r²SCAN+rVV10": -0.51, "optB88-vdW": -0.46, "BEEF-vdW": -0.37}, "work_function_of_the_clean_slab_eV": {"rev-vdW-DF2": 5.79, "r²SCAN+rVV10": 5.64, "optB88-vdW": 5.77, "BEEF-vdW": 5.72}, "tilt_of_each_tail_degrees": [57], "thickness_Å": 10.4, "gauche_bonds_within_the_cell's_tails": 0, "each_molecule's_bonds_to_the_face_Å": ["C–Ir 1.98, C–Ir 1.99, C–Ir 2.04, C–Ir 2.21"], "packings_relaxed_with_the_potential": 55, "DFT's_other_packings_above_it_eV_per_molecule": [0.03, 0.07]}], "between_the_densities": {"molecules_per_nm²_with_the_lowest_energy_per_molecule": {"rev-vdW-DF2": 2.62, "r²SCAN+rVV10": 2.62, "optB88-vdW": 2.62, "BEEF-vdW": 2.62}, "one_density_is_within_0.05_eV_of_the_lowest_in_every_method": true, "energy_of_each_added_molecule_eV": {"from 2.24 to 2.62 per nm²": {"rev-vdW-DF2": -3.1, "r²SCAN+rVV10": -3.4, "optB88-vdW": -3.3, "BEEF-vdW": -3.0}, "from 2.62 to 3.14 per nm²": {"rev-vdW-DF2": -2.3, "r²SCAN+rVV10": -2.9, "optB88-vdW": -2.7, "BEEF-vdW": -2.1}}, "note": "An added molecule's energy is a small difference between two layers, which magnifies their errors several times."}, "structure_of_one_layer": {"molecules_per_nm²": 3.14, "cell_Å": [[1.355, 11.739, 0.0], [-5.422, 0.0, 0.0], [0.0, 0.0, 42.0]], "atoms_Å": ["Ir -1.36 8.61 1.00 held", "Ir 0.00 7.83 3.21 held", "Ir -4.07 7.05 5.41", "Ir -2.66 6.21 7.70", "Ir -2.71 10.96 1.00 held", "Ir -1.36 10.17 3.21 held", "Ir -0.01 9.40 5.43", "Ir -4.09 8.63 7.75", "Ir -4.07 8.61 1.00 held", "Ir -2.71 7.83 3.21 held", "Ir -1.36 7.05 5.42", "Ir -0.03 6.25 7.70", "Ir 0.00 10.96 1.00 held", "Ir -4.07 10.17 3.21 held", "Ir -2.73 9.40 5.46", "Ir -1.38 8.63 7.59", "Ir -2.71 1.57 1.00 held", "Ir -1.36 0.78 3.21 held", "Ir -0.01 -0.01 5.43", "Ir -2.75 10.97 7.74", "Ir -4.07 3.91 1.00 held", "Ir -2.71 3.13 3.21 held", "Ir -1.37 2.35 5.42", "Ir -0.03 1.62 7.59", "Ir 0.00 1.57 1.00 held", "Ir -4.07 0.78 3.21 held", "Ir -2.72 0.00 5.41", "Ir 0.04 10.94 7.71", "Ir -1.36 3.91 1.00 held", "Ir 0.00 3.13 3.21 held", "Ir -4.07 2.35 5.41", "Ir -2.74 1.62 7.71", "Ir -2.71 6.26 1.00 held", "Ir -1.36 5.48 3.21 held", "Ir -0.01 4.71 5.42", "Ir -4.08 3.91 7.60", "Ir 0.00 6.26 1.00 held", "Ir -4.07 5.48 3.21 held", "Ir -2.72 4.71 5.42", "Ir -1.37 3.92 7.61", "C -3.77 6.93 9.10", "C -5.00 7.41 9.43", "C -5.80 7.73 10.64", "C -5.22 8.91 11.44", "C -6.22 9.38 12.47", "F -7.34 9.91 11.84", "F -6.67 8.32 13.23", "C -5.64 10.47 13.42", "F -5.22 11.51 12.62", "F -4.54 9.92 14.02", "C -6.59 11.04 14.52", "F -7.61 11.72 13.90", "F -7.11 10.00 15.22", "C -5.90 12.04 15.52", "F -4.86 11.41 16.14", "F -5.42 13.08 14.79", "C -6.84 12.62 16.64", "F -7.51 11.60 17.25", "F -7.75 13.45 16.04", "C -6.06 13.42 17.74", "F -5.44 12.52 18.56", "F -5.11 14.21 17.15", "C -6.97 14.34 18.61", "F -7.40 15.39 17.85", "F -8.06 13.63 19.04", "C -6.28 14.95 19.88", "F -5.97 13.99 20.78", "F -5.15 15.61 19.53", "F -7.13 15.83 20.45", "H -5.85 6.82 11.27", "H -6.83 7.96 10.33", "H -4.28 8.62 11.94", "H -5.00 9.75 10.76", "C -2.46 -0.12 9.10", "C -3.58 0.59 9.41", "C -4.30 1.13 10.60", "C -3.57 2.34 11.22", "C -4.53 3.15 12.06", "F -5.42 3.85 11.25", "F -5.31 2.31 12.84", "C -3.84 4.18 13.01", "F -3.30 5.17 12.23", "F -2.82 3.53 13.65", "C -4.76 4.83 14.11", "F -5.85 5.39 13.49", "F -5.18 3.83 14.93", "C -4.07 5.94 14.98", "F -2.90 5.45 15.48", "F -3.80 7.00 14.16", "C -4.94 6.47 16.19", "F -5.43 5.41 16.90", "F -5.98 7.19 15.69", "C -4.13 7.38 17.19", "F -3.26 6.59 17.89", "F -3.43 8.30 16.47", "C -5.03 8.14 18.22", "F -5.70 9.14 17.57", "F -5.94 7.29 18.76", "C -4.24 8.79 19.40", "F -3.77 7.85 20.25", "F -3.19 9.52 18.94", "F -5.07 9.61 20.08", "H -4.41 0.33 11.35", "H -5.32 1.43 10.29", "H -2.72 2.01 11.83", "H -3.18 3.00 10.42"]}, "run_times": ["rev-vdW-DF2 relaxation of a molecule in VASP, with the learned potential PET-MAD-S choosing the steps (34 atoms): 715 s on 32 vCPUs (AMD EPYC).", "single points of a molecule in VASP, in rev-vdW-DF2, optB88-vdW, BEEF-vdW (34 atoms): 3,075 s on 32 vCPUs (AMD EPYC).", "single points of a molecule in VASP, in r²SCAN+rVV10 (34 atoms): 609 s on 32 vCPUs (AMD EPYC).", "single points of a molecule in VASP, in rev-vdW-DF2, optB88-vdW (34 atoms): 1,267 s on 32 vCPUs (AMD EPYC).", "rev-vdW-DF2 relaxation of a molecule in VASP, with the learned potential PET-MAD-S choosing the steps (2 atoms): 160 s on 8 vCPUs (AMD EPYC).", "single points of a molecule in VASP, in rev-vdW-DF2, optB88-vdW, BEEF-vdW (2 atoms): 206 s on 8 vCPUs (AMD EPYC).", "single points of a molecule in VASP, in r²SCAN+rVV10 (2 atoms): 183 s on 8 vCPUs (AMD EPYC).", "search over packings with the learned potential PET-MAD-S and D3 (106 atoms): 799 s on 32 vCPUs (AMD EPYC).", "rev-vdW-DF2 relaxation in VASP, with the learned potential PET-MAD-S choosing the steps, 9 runs (57 to 106 atoms): 1,418 to 8,176 s each on 32 vCPUs (AMD EPYC, Intel Xeon).", "rev-vdW-DF2 relaxation in VASP, with the learned potential PET-MAD-S choosing the steps, 7 runs (24 to 40 atoms): 735 to 6,298 s each on 16 vCPUs (AMD EPYC, Intel Xeon).", "single points in VASP, in rev-vdW-DF2, optB88-vdW, BEEF-vdW, 4 runs (57 to 106 atoms): 2,843 to 12,909 s each on 32 vCPUs (AMD EPYC, Intel Xeon).", "single points in VASP, in rev-vdW-DF2, optB88-vdW, BEEF-vdW, 4 runs (24 to 40 atoms): 2,709 to 4,055 s each on 16 vCPUs (AMD EPYC).", "single points in VASP, with no result as it ran out of memory: 3,419 s on 32 vCPUs (AMD EPYC).", "single points in VASP, in r²SCAN+rVV10 (106 atoms): 10,065 s on 60 vCPUs (AMD EPYC).", "single points in VASP, in rev-vdW-DF2, with spin, 3 runs (57 to 106 atoms): 752 to 2,464 s each on 32 vCPUs (AMD EPYC, Intel Xeon).", "single points in VASP, in r²SCAN+rVV10, 5 runs (24 to 61 atoms): 4,573 to 11,319 s each on 32 vCPUs (AMD EPYC, Intel Xeon).", "search over packings with the learned potential PET-MAD-S and D3, 2 runs (57 to 61 atoms): 240 to 255 s each on 16 vCPUs (AMD EPYC)."]}